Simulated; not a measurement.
{"film": "amorphous In–Ga–Zn oxide (In:Ga:Zn = 1:3:2)", "defect": "a doubly ionised oxygen vacancy", "series": "Oxygen vacancies in whole cells of amorphous In–Ga–Zn oxides, from film to film", "method": "Plane-wave PAW DFT in our DFT code, at the one k-point (¼, ¼, ¼) and at the film's own fixed lattice. r²SCAN found the structures, with the middle of a smooth cutoff at 330 eV in the searches and then at 540 eV. HSE06, DD-PBE0 and HISS are single points at those structures, at 510 eV. DD-PBE0 has 1/ε∞ = 0.294 of exact exchange, by the film's calculated ε∞, and HISS is a double range-separated hybrid. An even number of electrons was relaxed without spin, and then tested for a lower magnetic state in r²SCAN, but not in the hybrids. \"HSE06, relaxed\" has each structure converged again in HSE06. The search alone was at the k-point (½, ½, ½). A site is named by the metals about its O in the perfect film. A vacancy's site is the O's place that is left over when all O are matched to those by the least movement. The vacancy was relaxed at every O, and again with each near O halfway into it. Further starts came from a learned potential, which relaxed nine hard shakes at every O, and annealed the 16 lowest sites for 16 ps at up to 900 K. The neutral vacancy was relaxed at every O and about the lowest ionised forms, with metals drawn together, but had no anneal of its own, which may raise the level. A neutral form counts only if it keeps its electrons, though one that gives them to the conduction band may lie lower. A minimum or a hop wasn't kept if its atoms that move over 0.5 Å (16 or more, for a neutral form) form a chain across the cell, and so join their own images. A glass can relax for good when it's disturbed. So at low or limiting minima the defect was undone and the film relaxed, and any gain of over 0.05 eV was added back there, and at each minimum that is nearer to that film than to the first. That test can miss a gain, so a low site may still owe some of its depth to one. It can also find a gain that a form hadn't taken, which puts that form too high. A vacancy's O was put back in its own place and in other holes, 24 of them for the lowest sites. Hops between those minima were then tried in rounds, the likeliest to carry the flow first, by nudged elastic bands, and each saddle was converged and relaxed down both sides. It gets the lesser of their gains, and lies no lower than either. A converged elastic band also joins its own ends, at its top, and a low one that failed to was run longer, with twice the images. A band can step over a narrow saddle or a gain, or pass through a minimum or a hop that spans the cell, and so may join its ends too low. A minimum's chain across the cell was counted from the first film. But once the search had ended, up to two refused minima of charge +2 were tested further, if they lay over 0.05 eV under the lowest and had no chain as counted from a film that had relaxed for good. Each was kept if it stayed that low after more tests for a gain, and also after allowing for its change against plain vacancies in a cell four times as large. A gain that those tests found was also added back at any kept minimum that is nearer to its film than to every earlier one. The long-range barrier is the top of the lowest way that was found from a site to its own periodic image, over the cell's lowest site, without the zero-point energy. The diffusivity D is that of one defect in equilibrium on the whole periodic network, as the mean of three axes. The search aims at the lowest way in any direction, so D is often that of one channel, which repeats from cell to cell. Rates are from harmonic transition-state theory with quantum modes and no thermal expansion, times Skodje and Truhlar's tunnelling factor for a parabolic barrier. A prefactor is one saddle's rate divided by exp(−barrier/kT), so it includes the zero-point energy, which the barrier leaves out. Every method's rate has r²SCAN's prefactor, in which any other mode within 15 cm⁻¹ of zero counts as 15. The modes are the whole cell's, at the search's settings. A site's share of the time includes its vibrations' free energy, and a rate from the lowest site counts only for that site's share. Only the sites and saddles that matter most were converged at 540 eV, and have their own hybrids and modes. The rest keep the search's energies, moved as those moved on average, though a hybrid can reorder them by a few tenths of an eV. A linear fit of ours, of the hybrids' energies to interatomic distances, then picked any further minima of charge +2 that a hybrid might put under the lowest, and up to three of those were converged too. One was passed over if it lay in another relaxed film, or if its own or a neighbour's undoing showed a gain in r²SCAN, or by that fit one of over half its depth in a hybrid. No value is the fit's. It also picked saddles to converge, where their assumed heights made a hybrid's way across seem too low or too high. A step's free energy is never taken as lower than that of either end. Where unconverged minima more than halved D in that way, the weightiest were converged too. A missed hop would make D too low, and a missed deeper site too high. A real film also has rarer and deeper sites than one cell, and other defects that trap, so fewer defects should move more slowly there. A formation energy has the Fermi level at the same method's conduction edge, with the atoms at rest, counts O from ½O₂ and H from ½H₂, and has Kumagai and Oba's correction for a charge's images, as the mean over the cell's converged structures at that charge. The level is the Fermi level at which the lowest forms that were found at the two charges tie, wherever they lie in the cell. It's counted from that edge, so one in the gap is negative. D is the vacancy's, as the net flow of O that it carries, and not a tracer's. D at the edge is for the Fermi level at the conduction edge, if the ionised vacancy freely becomes the cell's lowest neutral one, which is assumed not to move. That one's hops would raise it, and a lower neutral form would lower it. It leaves out the charge +1, and the change in vibrations between those two. In, Ga and Zn count as bonded to O within 2.65, 2.35 and 2.5 Å, and to H within 2.45, 2.2 and 2.25. A bond to O is broken or made if it passes that by 0.15 Å on both sides.", "film's_making": "The film is modelled by 8 cubic, periodic and stoichiometric cells of 168 atoms, with no surface and no hydrogen of their own. A learned potential cooled each from a melt, at 10 K/ps from 1,900 to 700 K, at no pressure. r²SCAN relaxed the cells to zero pressure, though a cube keeps a shear stress of about 1 GPa, and aged them: it put a vacancy (neutral, and +2) or a proton at each O, or a hydride beside each metal atom, relaxed, undid that and relaxed again, and kept any form that was over 0.04 eV lower with no O–O or metal–metal bond. A wider search can still find lower ones. A sputtered or ALD film isn't made so, and its structure may differ.", "known_errors": "An ionised vacancy's change fills much of so small a cell, so one cell's figures are rough. In six cells of different compositions, r²SCAN's search went on with more starts at every O, about 65% more hops and a longer anneal at 1,000 K. That found a lower way across in three, by 0.10 to 0.32 eV, and moved the barrier by 0.13 eV (root mean square; 9%) and D at 300 °C by 0.9 of a decade. In 12 cells the lowest site and the two weightiest saddles were converged again in a cell eight times as large, in r²SCAN at the lower cutoff and with no new search. The heights of 19 saddles moved by 0.27 eV (root mean square; 19% of the mean barrier), and by up to 0.8, while 5 didn't converge. None of those cells was of lowered density. A minimum that is nearer to several relaxed films than to the first takes the greatest of their gains, which may be too much. At the search's own sites every method takes r²SCAN's gain, which the lowest has in about a third of the cells. Some of a site's depth in a hybrid may be a gain of the film's that r²SCAN lacks. The remaining tests were of single hops in such films. At the full cutoff and with opposite finite differences, 12 hops' r²SCAN prefactors moved by 0.08 of a decade (root mean square; 20%), but the harmonic approximation itself wasn't tested. At the same structures, 31 r²SCAN barriers differed in VASP by 0.05 eV (root mean square; 6%). Against the RPA at the same structures, 36 barriers of defects with H were on average 12% lower in r²SCAN, and 7 to 8% in HSE06 and DD-PBE0, while HISS's scattered by 12%. For 24 of bare vacancies, the root mean square difference was 5% in HSE06 and DD-PBE0, 10% in r²SCAN and 14% in HISS.", "lab_check": "We found no measured barrier or rate that is known to be this defect's, so these values are unchecked. Models of films' anneals and transistors' drift that were built on like calculations have missed their tests against measurements.", "cell": {"name": "cell 7", "atoms": "In12 Ga36 Zn24 O96", "side_Å": 12.93, "film's_density_g/cm³": 5.48, "defects_per_cm³": "5e+20"}, "search": "738 relaxations and 630 tried hops gave 479 minima and 294 saddles that were kept. Of those, 5 sites and 12 tops were converged at 540 eV and kept, which in r²SCAN at 300 °C have 99% of the defect's time and 83% of the resistance. The main ones are given.", "lowest_sites": [{"site": "O 82 (GaZn3)", "film's_change": {"furthest_move": "Ga by 0.83 Å", "move_over_0.5_Å": "1 Ga and 1 Zn", "bonds_made": "1 Ga–O"}, "over_the_lowest_eV": {"r²SCAN": 0.0, "HSE06": 0.0, "DD-PBE0": 0.0, "HISS": 0.07, "HSE06, relaxed": 0.0}, "share_of_the_defect's_time_in_r²SCAN": {"100 °C": "45%", "400 °C": "25%"}}, {"site": "O 99 (InGaZn)", "film's_change": {"furthest_move": "O by 1.36 Å", "move_over_0.5_Å": "7 O, 1 Ga and 1 Zn", "bonds_broken": "3 Ga–O and 3 Zn–O", "bonds_made": "2 In–O, 1 Ga–O and 2 Zn–O"}, "over_the_lowest_eV": {"r²SCAN": 0.03, "HSE06": 0.05, "DD-PBE0": 0.07, "HISS": 0.07, "HSE06, relaxed": 0.04}, "share_of_the_defect's_time_in_r²SCAN": {"100 °C": "45%", "400 °C": "44%"}}, {"site": "O 113 (InGaZn)", "film's_change": {"furthest_move": "O by 1.35 Å", "move_over_0.5_Å": "4 O and 2 Ga", "bonds_broken": "2 Ga–O and 1 Zn–O", "bonds_made": "3 Ga–O"}, "over_the_lowest_eV": {"r²SCAN": 0.12, "HSE06": 0.04, "DD-PBE0": 0.01, "HISS": 0.0, "HSE06, relaxed": 0.03}, "share_of_the_defect's_time_in_r²SCAN": {"100 °C": "1%", "400 °C": "4%"}}], "lowest_way_across_in_r²SCAN": {"steps": 13, "sites": "O 163 (InZn3), O 155 (Ga3Zn), O 94 (InGaZn2), O 137 (In2Ga), O 113 (InGaZn), O 82 (GaZn3), O 163 (InZn3)"}, "limiting_steps": [{"step": "O moves into the vacancy", "top": "a saddle", "sites": ["GaZn3", "InZn3"], "O_moves_Å": 1.98, "film's_change": {"furthest_move": "O by 1.98 Å", "move_over_0.5_Å": "4 O, 1 Ga and 1 Zn", "bonds_broken": "1 In–O, 1 Ga–O and 1 Zn–O", "bonds_made": "1 In–O and 1 Ga–O"}, "moving_O's_metals": "Zn at 1.90 Å (3 O), Zn at 2.02 Å (4 O), Ga at 2.27 Å (4 O), Zn at 2.38 Å (5 O), In at 2.45 Å (5 O)", "atoms_within_3.5_Å_of_the_moving_O_xyz": "O 0.00 0.00 0.00; Zn -1.11 1.44 -0.53; Zn 0.12 -1.51 1.34; Ga 1.68 0.93 1.22; Zn 1.55 0.53 -1.73; In -0.46 -1.70 -1.69; O 0.08 1.77 -2.04; O 1.73 -0.71 2.06; O 2.55 1.36 -0.26; O 0.63 -2.92 0.01; O 1.53 -1.47 -2.14; O -1.68 -2.13 1.52", "imaginary_wavenumber_cm⁻¹": 141, "over_the_lowest_site_eV": {"r²SCAN": 1.2, "HSE06": 1.34, "DD-PBE0": 1.37, "HISS": 1.48, "HSE06, relaxed": 1.34}, "prefactor_from_r²SCAN's_lowest_site_THz": {"100 °C": 3.6, "200 °C": 3.6, "300 °C": 3.6, "400 °C": 3.6}, "share_of_the_network's_resistance_in_r²SCAN": {"100 °C": "43%", "400 °C": "15%"}}, {"step": "O moves into the vacancy", "top": "a saddle", "sites": ["GaZn3", "Zn4"], "O_moves_Å": 2.24, "film's_change": {"furthest_move": "O by 2.24 Å", "move_over_0.5_Å": "4 O, 3 Zn and 1 Ga", "bonds_broken": "2 Ga–O and 3 Zn–O", "bonds_made": "1 Ga–O and 6 Zn–O"}, "moving_O's_metals": "Zn at 1.93 Å (3 O), Zn at 1.95 Å (4 O), Zn at 2.06 Å (4 O)", "atoms_within_3.5_Å_of_the_moving_O_xyz": "O 0.00 0.00 0.00; Zn -1.84 -0.54 0.24; Zn 1.33 -1.20 -0.78; Zn 0.09 1.71 -1.16; Ga 1.48 -0.35 1.97; O 2.61 -0.37 0.59; O 1.93 1.25 -1.86; O -1.68 -2.45 0.30; O -3.07 0.84 0.18; O 0.84 3.25 -0.18; Ga 3.22 0.90 -0.58; O 1.05 -2.06 2.56; O 1.16 0.94 3.14", "imaginary_wavenumber_cm⁻¹": 132, "over_the_lowest_site_eV": {"r²SCAN": 1.28, "HSE06": 1.34, "DD-PBE0": 1.37, "HISS": 1.51, "HSE06, relaxed": 1.33}, "prefactor_from_r²SCAN's_lowest_site_THz": {"100 °C": 83.0, "200 °C": 81.0, "300 °C": 79.0, "400 °C": 79.0}, "share_of_the_network's_resistance_in_r²SCAN": {"100 °C": "18%", "400 °C": "22%"}}, {"step": "the film rearranges about the defect", "top": "a saddle", "sites": ["InZn3"], "O_moves_Å": 1.14, "film's_change": {"furthest_move": "In by 1.58 Å", "move_over_0.5_Å": "2 In, 6 O and 1 Zn", "bonds_broken": "2 In–O, 1 Ga–O and 2 Zn–O", "bonds_made": "4 In–O, 1 Ga–O and 2 Zn–O"}, "moving_O's_metals": "Zn at 1.87 Å (4 O), Zn at 1.89 Å (4 O), Zn at 1.90 Å (3 O)", "atoms_within_3.5_Å_of_the_moving_O_xyz": "O 0.00 0.00 0.00; Zn 1.76 -0.58 0.24; Zn -0.71 0.10 -1.75; Zn -0.98 0.49 1.55; O 0.10 -0.28 2.90; O -1.33 -1.85 -1.84; O 0.97 0.16 -2.86; O 1.78 -2.60 -0.01; O 2.48 1.80 -0.74; O -2.44 1.60 1.26; Zn 0.95 3.02 -0.52; O -2.31 1.06 -2.00; O 2.78 0.25 1.69; In 0.21 -3.01 -1.26; O 3.14 -0.66 -1.21", "imaginary_wavenumber_cm⁻¹": 75, "over_the_lowest_site_eV": {"r²SCAN": 1.25, "HSE06": 1.32, "DD-PBE0": 1.38, "HISS": 1.51, "HSE06, relaxed": 1.32}, "prefactor_from_r²SCAN's_lowest_site_THz": {"100 °C": 23.0, "200 °C": 24.0, "300 °C": 24.0, "400 °C": 24.0}, "share_of_the_network's_resistance_in_r²SCAN": {"100 °C": "18%", "400 °C": "10%"}}, {"step": "the film rearranges about the defect", "top": "a saddle", "sites": ["InZn3"], "O_moves_Å": 0.79, "film's_change": {"furthest_move": "In by 1.22 Å", "move_over_0.5_Å": "1 In, 4 O and 1 Zn", "bonds_broken": "1 In–O, 3 Ga–O and 4 Zn–O", "bonds_made": "2 In–O and 3 Zn–O"}, "moving_O's_metals": "Ga at 1.91 Å (5 O), Zn at 1.94 Å (4 O), Zn at 1.95 Å (3 O)", "atoms_within_3.5_Å_of_the_moving_O_xyz": "O 0.00 0.00 0.00; Ga 1.31 0.03 -1.40; Zn -0.70 -1.57 0.90; Zn -0.59 1.56 1.01; O 0.54 1.63 -2.15; O 2.77 -0.26 -0.28; O 0.73 -1.47 -2.32; O -2.44 1.23 0.89; Zn 2.50 1.26 1.06; O -0.11 -1.35 2.70; O 0.99 2.43 1.70; In -1.19 0.92 -2.82; O -2.32 -0.63 -2.21; O -1.35 -2.95 -0.51; Zn -3.24 0.31 -0.61; Zn 2.70 -2.12 0.28; Zn -0.97 -2.37 -2.31", "imaginary_wavenumber_cm⁻¹": 33, "over_the_lowest_site_eV": {"r²SCAN": 1.29, "HSE06": 1.37, "DD-PBE0": 1.43, "HISS": 1.57}, "prefactor_from_r²SCAN's_lowest_site_THz": {"100 °C": 700.0, "200 °C": 710.0, "300 °C": 710.0, "400 °C": 720.0}, "share_of_the_network's_resistance_in_r²SCAN": {"100 °C": "5%", "400 °C": "2%"}, "sets_the_barrier_in": ["HSE06", "DD-PBE0", "HSE06, relaxed"], "notes": ["Here, a run in relaxed HSE06 failed."]}, {"step": "the film rearranges about the defect", "top": "a saddle", "sites": ["Ga3Zn"], "O_moves_Å": 1.6, "film's_change": {"furthest_move": "O by 1.60 Å", "move_over_0.5_Å": "4 O, 1 In, 1 Zn and 1 Ga", "bonds_broken": "1 In–O, 1 Ga–O and 4 Zn–O", "bonds_made": "2 In–O and 2 Zn–O"}, "moving_O's_metals": "Ga at 1.88 Å (4 O), Ga at 1.99 Å (5 O), In at 2.26 Å (6 O)", "atoms_within_3.5_Å_of_the_moving_O_xyz": "O 0.00 0.00 0.00; Ga 1.55 0.84 -0.63; Ga -1.44 -1.21 0.63; In -0.65 1.66 1.38; O -2.37 0.41 0.85; Zn -2.09 1.14 -1.15; O 1.13 2.35 0.44; O -0.72 -2.49 -0.61; O -0.41 -1.92 2.08; In 0.89 -2.84 0.70; O 1.38 1.32 -2.42; O 3.08 -0.11 -0.32; O -1.57 2.83 -0.44; Zn -1.20 -1.83 -2.49; O -2.23 -0.16 -2.60", "imaginary_wavenumber_cm⁻¹": 77, "over_the_lowest_site_eV": {"r²SCAN": 1.44, "HSE06": 1.46, "DD-PBE0": 1.47, "HISS": 1.47, "HSE06, relaxed": 1.45}, "prefactor_from_r²SCAN's_lowest_site_THz": {"100 °C": 17.0, "300 °C": 23.0, "400 °C": 25.0}, "share_of_the_network's_resistance_in_r²SCAN": {"100 °C": "0%", "400 °C": "3%"}, "sets_the_barrier_in": ["HISS"]}, {"step": "the film rearranges about the defect", "top": "a saddle", "sites": ["InZn3"], "O_moves_Å": 1.69, "film's_change": {"furthest_move": "O by 1.69 Å", "move_over_0.5_Å": "4 O and 1 In", "bonds_broken": "1 In–O, 1 Ga–O and 2 Zn–O", "bonds_made": "1 In–O, 2 Ga–O and 2 Zn–O"}, "moving_O's_metals": "Ga at 1.84 Å (4 O), Ga at 1.96 Å (5 O), Ga at 2.26 Å (5 O), In at 2.38 Å (5 O)", "atoms_within_3.5_Å_of_the_moving_O_xyz": "O 0.00 0.00 0.00; Ga 0.41 1.38 -1.15; Ga -0.60 -0.36 1.83; Ga 0.22 -2.21 -0.41; In -2.30 0.55 -0.31; O -0.93 -2.07 1.07; O -1.68 1.31 1.60; O -0.73 -1.77 -1.95; O -1.02 1.12 -2.28; O 1.09 -0.60 2.68; O 0.32 3.02 -0.29; O 2.18 1.54 -1.62; O 2.03 -2.33 -0.71; Zn 3.30 0.12 -0.65", "imaginary_wavenumber_cm⁻¹": 67, "over_the_lowest_site_eV": {"r²SCAN": 1.26, "HSE06": 1.4, "DD-PBE0": 1.48, "HISS": 1.68, "HSE06, relaxed": 1.4}, "prefactor_from_r²SCAN's_lowest_site_THz": {"100 °C": 63.0, "200 °C": 58.0, "300 °C": 56.0, "400 °C": 55.0}, "share_of_the_network's_resistance_in_r²SCAN": {"100 °C": "1%", "400 °C": "1%"}, "sets_the_barrier_in": ["r²SCAN"]}], "long-range_barrier_eV": {"r²SCAN": 1.26, "HSE06": 1.37, "DD-PBE0": 1.43, "HISS": 1.47, "HSE06, relaxed": 1.36}, "its_range_across_methods": {"eV": 0.21, "percent_of_their_mean": 15}, "that_barrier_plus_the_lowest_site's_formation_energy_eV": {"r²SCAN": 4.25, "HSE06": 4.68, "DD-PBE0": 5.74, "HISS": 5.72, "HSE06, relaxed": 4.73}, "plainly_relaxed_vacancies_over_the_lowest_site_in_r²SCAN_eV": {"least": 0.0, "median": 1.55}, "level_(+2/0)_between_the_lowest_forms,_from_the_conduction_edge_eV": {"r²SCAN": -0.25, "HSE06": -0.49, "DD-PBE0": -0.95, "HISS": -0.75, "HSE06, relaxed": -0.52}, "diffusivity": {"100 °C": {"log10_of_D_in_cm²/s": {"r²SCAN": -18.1, "HSE06": -19.2, "DD-PBE0": -19.9, "HISS": -20.9, "HSE06, relaxed": -19.2}, "range_in_decades": 2.8, "log10_of_D_at_the_edge": {"r²SCAN": -24.5, "HSE06": -32.1, "DD-PBE0": -45.2, "HISS": -41.1, "HSE06, relaxed": -32.9}}, "200 °C": {"log10_of_D_in_cm²/s": {"r²SCAN": -14.6, "HSE06": -15.4, "DD-PBE0": -15.9, "HISS": -16.7, "HSE06, relaxed": -15.4}, "range_in_decades": 2.1, "log10_of_D_at_the_edge": {"r²SCAN": -19.5, "HSE06": -25.4, "DD-PBE0": -35.7, "HISS": -32.5, "HSE06, relaxed": -26.0}}, "300 °C": {"log10_of_D_in_cm²/s": {"r²SCAN": -12.3, "HSE06": -12.9, "DD-PBE0": -13.3, "HISS": -14.0, "HSE06, relaxed": -12.9}, "range_in_decades": 1.6}, "400 °C": {"log10_of_D_in_cm²/s": {"r²SCAN": -10.7, "HSE06": -11.2, "DD-PBE0": -11.5, "HISS": -12.1, "HSE06, relaxed": -11.2}, "range_in_decades": 1.4, "log10_of_D_at_the_edge": {"r²SCAN": -13.9, "HSE06": -17.9, "DD-PBE0": -25.1, "HISS": -23.0, "HSE06, relaxed": -18.3}}}, "Arrhenius_fit_of_D": {"activation_energy_eV": {"r²SCAN": 1.23, "HSE06": 1.33, "DD-PBE0": 1.4, "HISS": 1.46, "HSE06, relaxed": 1.33}, "log10_of_D0_in_cm²/s": {"r²SCAN": -1.5, "HSE06": -1.3, "DD-PBE0": -1.1, "HISS": -1.1, "HSE06, relaxed": -1.3}}, "notes": ["The defect was undone at 39 minima of charge +2, and the film gained under 0.05 eV at each.", "At 1 of these sites and saddles the modes failed, or didn't suit a minimum or a saddle, so the others' stand in.", "In relaxed HSE06 the barrier rests on a top that has only its HSE06 single point, moved as the others' were.", "At 2 of the converged sites and tops the run in relaxed HSE06 failed or moved away, so the HSE06 single point stands in, plus the others' mean change on relaxing."], "run_times": ["rough r²SCAN relaxations of a search, in our DFT code (168 atoms): 37 s on 8 vCPUs (AMD EPYC).", "rough r²SCAN searches for saddles, from guesses or nudged elastic bands, with their descents, in our DFT code, 204 runs (167 atoms): 37 to 162 s each on one H200.", "rough r²SCAN relaxations of a search, in our DFT code, 139 runs (168 atoms): 8 to 41 s each on one H200.", "rough r²SCAN relaxations of a search, in our DFT code, 6 runs (168 atoms): 9 to 32 s each on one H100.", "rough r²SCAN searches for saddles, from guesses or nudged elastic bands, with their descents, in our DFT code, 6 runs (167 atoms): 58 to 109 s each on one H100.", "r²SCAN relaxation and single point, in our DFT code, 5 runs (167 atoms): 12 to 21 s each on one H200.", "single points in HSE06, DD-PBE0, HISS, with the search for lower states, in our DFT code, 16 runs (167 atoms): 36 to 66 s each on one H200.", "HSE06 relaxation and single point, in our DFT code, 6 runs (167 atoms): 20 to 24 s each on one H200.", "the whole cell's rough r²SCAN force constants, by finite differences, in our DFT code, 14 runs (167 atoms): 120 to 195 s each on one H200.", "r²SCAN relaxation and single point, in our DFT code (167 atoms): 13 s on one H100.", "single points in HSE06, DD-PBE0, HISS, with the search for lower states, in our DFT code (167 atoms): 48 s on one H100.", "the whole cell's rough r²SCAN force constants, by finite differences, in our DFT code, 2 runs (167 atoms): 120 to 157 s each on one H100.", "r²SCAN saddle search and single point, in our DFT code, 11 runs (167 atoms): 12 to 19 s each on one H200.", "HSE06 saddle search and single point, in our DFT code, 9 runs (167 atoms): 26 to 36 s each on one H200.", "HSE06 saddle search and single point, in our DFT code (167 atoms): 30 s on one H100.", "the molecule O₂ in each method, in our DFT code (2 atoms): 68 s on one H200."]}